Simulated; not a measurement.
{"material": "amorphous Si₇₁Sc₂₀La₉ oxide", "family": "silicate, aluminate and oxynitride glasses", "design": {"Al": 0, "Mg": 0, "Sr": 0, "La": 9, "Y": 0, "Sc": 20, "Ta": 0, "Ti": 0, "nitrogen": 0}, "nominal_atomic_percent": {"Si": 24.87, "Sc": 7.0, "La": 3.15, "O": 64.97}, "method": "One small cell of this glass, which a learned potential quenched from the melt. r²SCAN in the DFT code relaxed the atoms without spin, in a cell whose volume the potential had set, and HSE06 was run on the result. A gap lies between a cell's highest filled and lowest empty levels at Γ, so tail and defect states count. The formation energy is from the elements' crystals and O₂ and N₂ molecules, with no correction. The quench is many orders of magnitude faster than any real melt's, and the glass has no hydrogen or pores, so a deposited film may be denser or lighter. This composition may crystallise or unmix when it is really melted.", "check_against_measurements": "None of these values has been checked against measurements.", "atoms_in_the_cell": {"La": 2, "O": 52, "Sc": 6, "Si": 20}, "shows_crystalline_order": false, "formation_energy_ev_per_atom": -3.105, "r2scan_gap_ev": 4.831, "hse06_gap_ev": 6.194, "relaxation": {"converged": true, "steps": 8, "energy_change_ev": -0.116, "largest_force_left_ev_per_angstrom": 0.029}, "structure_from_the_learned_potential": {"cubic_cell_side_angstrom": 10.48, "positions_angstrom": {"La": [[7.37, 9.721, 6.87], [6.824, 9.588, 3.088]], "O": [[7.26, 5.898, 2.895], [4.394, 0.09, 3.063], [4.202, 1.8, 5.125], [5.694, 3.378, 9.503], [0.24, 9.689, 4.914], [2.368, 8.725, 1.249], [0.411, 4.369, 9.661], [7.375, 7.96, 1.251], [0.009, 7.311, 4.056], [5.547, 9.944, 5.277], [3.084, 3.125, 3.216], [2.842, 1.416, 1.299], [4.172, 1.559, 8.13], [8.607, 2.967, 9.785], [2.81, 10.119, 5.168], [1.711, 5.603, 1.565], [10.315, 10.471, 7.8], [9.763, 7.763, 7.651], [9.561, 5.031, 2.016], [0.801, 4.848, 3.971], [0.945, 1.442, 5.977], [5.433, 1.955, 1.621], [6.514, 5.516, 0.473], [7.466, 3.384, 1.966], [8.27, 8.803, 4.834], [2.616, 9.663, 9.135], [6.981, 1.463, 3.818], [0.254, 8.886, 9.973], [6.531, 1.042, 8.713], [8.399, 9.338, 9.112], [6.207, 2.983, 6.873], [9.763, 5.824, 6.004], [8.823, 5.177, 8.287], [1.408, 1.054, 3.442], [9.422, 9.238, 2.596], [8.409, 3.991, 4.29], [5.058, 7.155, 2.11], [5.612, 5.872, 8.608], [3.668, 4.452, 5.406], [8.699, 1.251, 6.203], [7.335, 6.955, 6.981], [1.941, 6.42, 5.716], [4.567, 6.665, 6.402], [10.118, 2.819, 7.705], [0.852, 3.134, 1.928], [3.971, 5.156, 0.123], [4.815, 10.253, 0.404], [2.312, 7.143, 9.834], [5.538, 8.56, 8.004], [2.869, 5.1, 7.815], [7.764, 0.348, 1.159], [5.562, 3.579, 3.821]], "Sc": [[3.219, 6.9, 1.339], [4.471, 10.198, 8.907], [7.224, 1.892, 0.055], [8.811, 9.242, 0.692], [7.519, 2.705, 5.431], [2.143, 5.181, 9.609]], "Si": [[4.077, 3.265, 4.46], [10.142, 1.406, 6.96], [8.899, 6.398, 7.24], [5.413, 4.965, 9.908], [0.637, 4.703, 2.347], [4.278, 0.736, 1.535], [9.899, 9.109, 8.565], [9.729, 8.733, 4.079], [6.519, 6.639, 1.649], [0.525, 6.089, 4.978], [5.717, 7.014, 7.5], [3.243, 5.671, 6.38], [4.249, 0.224, 4.736], [5.577, 2.315, 8.181], [8.239, 4.61, 2.828], [9.603, 3.833, 8.898], [1.363, 0.334, 4.876], [6.359, 2.562, 2.821], [2.0, 2.176, 2.474], [1.926, 8.688, 10.183]]}}, "structure_relaxed_by_dft": {"cubic_cell_side_angstrom": 10.48, "positions_angstrom": {"La": [[7.366, 9.754, 6.926], [6.868, 9.599, 3.101]], "O": [[7.255, 5.917, 2.871], [4.42, 0.07, 3.055], [4.191, 1.838, 5.066], [5.722, 3.382, 9.459], [0.294, 9.688, 4.916], [2.37, 8.713, 1.259], [0.397, 4.418, 9.642], [7.363, 7.966, 1.256], [10.472, 7.314, 4.045], [5.592, 10.02, 5.292], [3.049, 3.208, 3.191], [2.827, 1.423, 1.318], [4.202, 1.543, 8.095], [8.632, 2.948, 9.843], [2.869, 10.116, 5.199], [1.687, 5.599, 1.586], [10.266, 10.392, 7.792], [9.78, 7.69, 7.712], [9.548, 5.029, 1.998], [0.76, 4.847, 3.977], [1.002, 1.403, 6.049], [5.429, 1.951, 1.627], [6.522, 5.52, 0.438], [7.443, 3.395, 1.945], [8.306, 8.847, 4.888], [2.583, 9.665, 9.131], [6.975, 1.513, 3.818], [0.257, 8.86, 9.995], [6.573, 1.052, 8.725], [8.393, 9.284, 9.151], [6.249, 2.936, 6.834], [9.751, 5.831, 6.001], [8.77, 5.098, 8.244], [1.461, 1.079, 3.496], [9.388, 9.253, 2.625], [8.406, 4.004, 4.27], [5.044, 7.152, 2.059], [5.571, 5.884, 8.594], [3.662, 4.473, 5.401], [8.741, 1.233, 6.194], [7.332, 6.972, 6.994], [1.926, 6.433, 5.701], [4.553, 6.699, 6.389], [10.118, 2.758, 7.757], [0.809, 3.115, 1.946], [3.971, 5.105, 0.116], [4.8, 10.297, 0.377], [2.337, 7.136, 9.841], [5.526, 8.575, 7.985], [2.854, 5.107, 7.787], [7.752, 0.32, 1.134], [5.533, 3.642, 3.772]], "Sc": [[3.192, 6.878, 1.341], [4.422, 10.206, 8.897], [7.223, 1.893, 0.06], [8.796, 9.22, 0.702], [7.589, 2.687, 5.426], [2.162, 5.171, 9.582]], "Si": [[4.068, 3.315, 4.427], [10.167, 1.355, 6.986], [8.88, 6.366, 7.252], [5.409, 4.953, 9.889], [0.616, 4.693, 2.35], [4.268, 0.735, 1.542], [9.884, 9.046, 8.602], [9.743, 8.752, 4.106], [6.502, 6.638, 1.618], [0.509, 6.097, 4.973], [5.704, 7.027, 7.496], [3.236, 5.698, 6.367], [4.281, 0.26, 4.722], [5.615, 2.295, 8.157], [8.219, 4.621, 2.807], [9.603, 3.813, 8.92], [1.423, 0.327, 4.917], [6.33, 2.6, 2.82], [2.0, 2.2, 2.486], [1.933, 8.674, 10.193]]}}, "run_times": ["a learned potential's quench at 7 K/ps in LAMMPS, 4 melts to a run, 4 runs (400 to 402 atoms): 5,274 to 5,338 s each on 4 vCPUs (AMD EPYC).", "a learned potential's quench of 6 small cells in LAMMPS (80 atoms): 245 s on 4 vCPUs (AMD EPYC).", "r²SCAN relaxation, 6 runs (80 atoms): 33 to 63 s each on 16 vCPUs (AMD EPYC, Intel Xeon).", "r²SCAN single point, 6 runs (80 atoms): 6 to 15 s each on 16 vCPUs (AMD EPYC, Intel Xeon).", "HSE06 single point, 6 runs (80 atoms): 12 to 16 s each on 16 vCPUs (AMD EPYC)."]}